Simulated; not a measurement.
{"formula": "TlCO3", "space_group": "R-3", "property": "orbital make-up of the electronic states", "method": {"name": "r²SCAN, with Löwdin's projections of the states", "program": "our DFT code", "known_error": "In our tests on 61 crystals, our DFT code and VASP agreed within 0.05 eV on a centre and 1 point on a share nine times in ten, but another choice of orbitals often changes a share by 10 to 60% of itself, and typically moves a centre by 0.1 eV, or by 0.3 for an early metal's d and 0.7 for a metal's p."}, "notes": ["Our DFT code projects the states on free atoms' orbitals, made orthogonal by Löwdin's method, and our own script averages over energy, so counts and shares are approximate.", "A shell's centre is the mean energy of the middle 80% of its filled states, over all its element's atoms, and its marks are the means around their 10% and 90% points. Its count includes its share of the bonds, so a formally empty shell has one too.", "What a shell has below the lowest energy that is counted, as in the 2s bands of N, O and F, is left out, so its count can be short.", "Energies are from the valence-band top, and states are counted down to −12 eV, or −17 for Tl 6s. A shell may have gaps between its marks, so its centre is a mean and needn't be a level. Weight in a distant band can pull a mark far out, and the centre too.", "The shares of the highest filled and the lowest empty state are means over any states that are degenerate with them. Those within 0.3 eV can differ, since a flatter band nearby can outweigh that state.", "The rest of the states lies in shells that aren't named, such as most elements' outer s, or in no orbital, as between the atoms.", "These states are calculated without spin–orbit coupling, which would split Tl 6p.", "The remaining notes are on the crystal's structure and ground state.", "The gap in r²SCAN is typically 20 to 30% too narrow, by our tests."], "structure": {"cell": {"a": 5.027, "c": 20.104}, "sites": [["Tl", "3a", 0, 0, 0], ["Tl", "3b", 0, 0, 0.5], ["C", "6c", 0, 0, 0.2288], ["O", "18f", 0.0092, 0.2603, 0.2303]], "relaxed_in": "r²SCAN", "starting_structure": "a guess, made by putting other elements into another crystal's structure, and relaxing or resizing it with learned potentials"}, "values": {"filled_shells": {"Tl 6s": {"electrons_per_atom": 1.4, "centre_eV": -3.29, "lower_mark_eV": -8.0, "upper_mark_eV": -0.4}, "Tl 6p": {"electrons_per_atom": 0.6, "centre_eV": -4.62, "lower_mark_eV": -8.3, "upper_mark_eV": -1.4}, "C 2p": {"electrons_per_atom": 1.4, "centre_eV": -6.06, "lower_mark_eV": -7.5, "upper_mark_eV": -4.6}, "O 2p": {"electrons_per_atom": 4.7, "centre_eV": -3.33, "lower_mark_eV": -7.6, "upper_mark_eV": -0.6}}, "shares_within_0.3_eV_of_the_valence_band_top_percent": {"O 2p": 88, "Tl 6s": 9, "Tl 6p": 1, "the rest": 3}, "shares_within_0.3_eV_of_the_conduction_band_bottom_percent": {"Tl 6s": 45, "O 2p": 32, "C 2p": 7, "Tl 6p": 4, "the rest": 12}, "shares_of_the_highest_filled_state_percent": {"O 2p": 84, "Tl 6s": 13, "the rest": 3}, "shares_of_the_lowest_empty_state_percent": {"Tl 6s": 44, "O 2p": 29, "Tl 6p": 7, "C 2p": 6, "the rest": 15}}, "ground_state": {"method": "r²SCAN", "program": "our DFT code", "energy_above_hull_meV_per_atom": 0, "magnetic_order": "none"}, "run_times": {"this_property": ["Our DFT code, r²SCAN single point with density of states (10 atoms, 6×6×6 k-mesh, 13×13×13 k-mesh for the density of states): 9 s on 16 vCPUs (AMD EPYC)."]}}